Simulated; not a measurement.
{"property": "cleavage with guests", "host": "C", "host_structure": "diamond-cubic", "plane": "(1 1 1)", "guest": "O between sites", "coverage": "4.56 per nm², which is 1 in 4 of the plane's own cells", "series": ["The cleavage of diamond-cubic C on (1 1 1), with guests between sites, 1 in 4 cells", "The cleavage of diamond-cubic C on (1 1 1), with O between sites"], "definition": "The guests lie in an ordered sheet at the cut. The work of separation is the energy to part the crystal at a cut, per unit area, and so is the sum of the two new faces' energies. The rigid one moves the two sides apart with no atom relaxed, and the traction is its slope with the opening. The relaxed work's change for each guest is the guest's energy on the new face less that in the crystal, which is the segregation energy in Rice and Wang's theory of embrittlement. A negative one weakens the crystal. The number of guests is fixed, as in a fast fracture, and every cell is neutral. The relaxed work takes them from their lowest form in the crystal to their lowest on a face, and the rigid one parts the crystal as it has relaxed around them. The rigid values are those of one cut. The cut one layer further along, or one that leaves the guests on the other half, can be weaker. Other defects of the same atoms in the crystal, such as a guest on a host atom's site, with that atom pushed out, weren't searched, and may be lower. The z axis is the plane's normal, so a slab's upper face is (1 1 1).", "method": "r²SCAN in VASP 6.6.1 (a patched build), on 40 sites that are 10.3 Å thick, in a cell of 5.03 × 5.03 Å at 60°, with about 12.5 Å of vacuum once they're apart. The learned potential PET-MAD ranked the plane's cuts, of which r²SCAN's lowest was taken, and searched the clean faces for a reconstruction in this cell. It then relaxed the guest from a grid over the faces and from just under them, and from the crystal's empty spheres and bonds near the cut, in 211 relaxations. r²SCAN relaxed the lowest forms, and every value and structure here is DFT's. In the crystal the plane's lattice and the cell's lean were held, and its height relaxed on the coarser mesh, so the traction at no opening isn't quite zero. Moments were tried with the guest on a face. Proposed forms in which a layer peels off, or a whole dense plane of a clean face slides onto other sites, were left out, since in a metastable crystal they begin another phase. The slab's middle, with 8 of its atoms, was held as in the crystal. The rest was relaxed on 16 k-points, and the energy is on 48 k-points, with Gaussian smearing of 0.1 eV and, where its faces differ, a dipole correction. A relaxation had that only if the slab has a gap and its two vacuum levels differ by over 1 eV. The closed cell has the same points in the plane, and its cut was opened by lengthening its third vector, with fewer points along that as it opens. All values are from plane waves to 600 eV and the PAW datasets C_GW_new and O_GW_new. Stresses were corrected for the basis's Pulay stress. Moments, parallel on each face, were tried on the atoms that lose bonds, in the rigid cut and in any low slab with a gap under 0.6 eV. A magnetic state is given if it's over 4 meV lower, so where moments are just setting in, a traction can be too high by a few per cent of the peak. PBEsol and r²SCAN+rVV10 repeated the key energies, and the traction at r²SCAN's peak, as single points on its structures, strained to their own lattices, but for r²SCAN+rVV10, which is on r²SCAN's. HSE06 repeated the relaxed work on the unstrained structures and 9 k-points, with r²SCAN's change to the finer mesh added. The other functionals had the starting moments of r²SCAN's magnetic states, and tried no others. Bader's charges are from critic2. Neighbours are listed out to 1.88 Å, or to 1.22 times the nearest one's distance if that is more, and gaps are those on the k-mesh. There is no spin–orbit coupling, zero-point motion or temperature.", "known_errors": "Values of this sort haven't been checked against measurements. In a few tests, a finer k-mesh, a thicker slab or single points in a second code, our DFT code, moved a guest's change in the relaxed work by about 0.01 eV, or under 1% of its cell's work. A harder search of 9 random cases moved none by over 0.01 eV. Those forms are included, but a face, or a guest on a site, may have a lower one too. The changes in the rigid work and the traction depend far more on the guest's form, and on how it lies to the cut: with N in AlN, two equally low forms give the first as 0.0 and −1.0 eV. ", "doubts": ["Some of these results are doubtful; see the notes after them."], "change_in_the_relaxed_work_eV_per_guest": {"r2SCAN": -7.11, "PBEsol": -6.93, "r2SCAN+rVV10": -7.09, "HSE06": -7.42}, "agreement_on_that_change": "The methods agree on the sign. They span 0.49 eV, or 7% of their mean size.", "change_in_the_relaxed_work_percent": {"r2SCAN": -67.3, "PBEsol": -66.0, "r2SCAN+rVV10": -61.2, "HSE06": -65.9}, "change_in_the_rigid_work_eV_per_guest": {"r2SCAN": -3.97, "PBEsol": -4.15, "r2SCAN+rVV10": -3.98}, "change_in_the_peak_traction_percent": {"r2SCAN": -12.6, "PBEsol": -13.0, "r2SCAN+rVV10": -12.2}, "agreement_on_the_traction's_change": "The methods agree on the sign. They span 0.8 percentage points, or 6% of their mean size.", "relaxed_work_of_separation_J_per_m2": {"with_guests": {"r2SCAN": 2.52, "PBEsol": 2.62, "r2SCAN+rVV10": 3.28, "HSE06": 2.8}, "clean": {"r2SCAN": 7.72, "PBEsol": 7.69, "r2SCAN+rVV10": 8.46, "HSE06": 8.22}}, "peak_traction_GPa": {"with_guests": {"r2SCAN": 93.4, "PBEsol": 92.5, "r2SCAN+rVV10": 95.0}, "clean": {"r2SCAN": 106.9, "PBEsol": 106.3, "r2SCAN+rVV10": 108.1}}, "cut": {"bonds_broken_in_the_cell": "4 C–C of 1.54 Å", "outermost_atoms": "4 C on both faces", "gap_between_its_atomic_planes_ang": 1.54}, "perfect_crystal_r2SCAN": {"space_group": "Fd-3m (227)", "conventional_cell_to_which_the_indices_refer": {"a_ang": 3.558}, "gap_eV": 4.36, "atoms": [{"element": "C", "neighbours_ang": "4 C at 1.541", "bader_charge_e": 0.0}]}, "guest_in_the_crystal_r2SCAN": {"distance_from_the_cut's_middle_ang": 0.0, "neighbours_ang": "2 C at 1.286", "bader_charge_e": -1.35, "expansion_along_the_normal_ang": 0.42, "gap_eV": 4.4, "starts_on_the_coarser_mesh": [{"start": "one of the search's", "ended": "as the one given"}, {"start": "a shake of the best", "energy_eV": 0.0}], "structure": {"cell_ang": [[5.032, 0.0, 0.0], [2.516, 4.358, 0.0], [-2.516, 1.453, 10.694]], "atoms_ang": ["C -0.006 0.000 0.892", "C 1.248 0.694 1.515", "C 1.268 0.695 3.054", "C 2.537 1.449 3.537", "C 2.536 1.448 5.080", "C 3.786 2.171 5.618", "C 3.787 2.166 7.165", "C 5.079 2.882 7.625", "C 5.070 2.874 9.132", "C 6.292 3.630 9.818", "C 1.254 2.183 1.228", "C 2.554 2.936 1.569", "C 2.563 2.929 3.076", "C 3.795 3.634 3.605", "C 3.792 3.632 5.129", "C 5.052 4.363 5.621", "C 5.053 4.361 7.165", "C 6.298 5.082 7.716", "C 6.290 5.079 9.320", "C 7.542 5.810 9.809", "C 2.518 0.012 0.861", "C 3.773 0.732 1.381", "C 3.782 0.729 2.986", "C 5.036 1.449 3.529", "C 5.040 1.450 5.083", "C 6.308 2.178 5.572", "C 6.311 2.176 7.096", "C 7.540 2.890 7.661", "C 7.525 2.886 9.232", "C 8.803 3.627 9.473", "C 3.776 2.180 0.883", "C 5.009 2.925 1.469", "C 5.024 2.921 3.040", "C 6.303 3.645 3.536", "C 6.302 3.639 5.084", "C 7.556 4.360 5.619", "C 7.552 4.361 7.172", "C 8.817 5.115 7.647", "C 8.797 5.117 9.186", "C 10.067 5.798 9.840", "O 6.681 2.179 0.004"]}}, "guest_on_a_face_r2SCAN": {"face": "upper", "height_over_the_host's_outermost_atom_ang": 1.24, "neighbours_ang": "2 C at 1.446", "bader_charge_e": -0.88, "moment_muB": 0.0, "slab_gap_eV": 0.46, "ionisation_energy_of_the_highest_filled_level_which_may_be_a_surface_state_eV": {"upper_face": 6.01, "lower_face": 4.99}, "moment_muB_per_cell": 0.0, "starts_on_the_coarser_mesh": [{"start": "one of the search's", "ended": "as the one given"}, {"start": "one of the search's", "energy_eV": 0.23, "face": "upper", "height_over_the_host's_outermost_atom_ang": 0.25, "neighbours_ang": "1 C at 1.355, 1 C at 1.428", "moment_muB": 0.0}, {"start": "one of the search's", "energy_eV": 1.1, "face": "lower", "height_over_the_host's_outermost_atom_ang": 1.32, "neighbours_ang": "1 C at 1.316", "moment_muB": -0.27}, {"start": "a trial of moments on every atom", "energy_eV": 1.1, "face": "lower", "height_over_the_host's_outermost_atom_ang": 1.32, "neighbours_ang": "1 C at 1.316", "moment_muB": -0.27}, {"start": "a shake of the best", "energy_eV": 0.0}], "structure": {"cell_ang": [[5.032, 0.0, 0.0], [2.516, 4.358, 0.0], [0.0, 0.0, 21.2]], "atoms_ang": ["C 0.000 -0.687 6.053", "C 1.258 0.010 6.059", "C 1.258 0.798 8.308", "C 2.516 1.456 8.877", "C 2.516 1.453 10.359", "C 3.774 2.179 10.873", "C 3.773 2.184 12.515", "C 5.030 2.966 12.949", "C 5.036 3.513 14.470", "C 6.286 4.429 14.464", "C 1.258 1.383 6.766", "C 2.516 2.299 6.757", "C 2.516 2.848 8.279", "C 3.774 3.628 8.719", "C 3.774 3.632 10.359", "C 5.032 4.358 10.873", "C 5.035 4.358 12.352", "C 6.293 5.020 12.929", "C 6.292 5.762 15.238", "C 7.597 6.501 15.149", "C 2.516 -0.687 6.053", "C 3.774 0.010 6.059", "C 3.774 0.798 8.307", "C 5.032 1.456 8.877", "C 5.032 1.453 10.359", "C 6.290 2.179 10.873", "C 6.289 2.182 12.512", "C 7.545 2.960 12.960", "C 7.549 3.513 14.471", "C 8.801 4.427 14.461", "C 3.774 1.383 6.766", "C 5.032 2.299 6.757", "C 5.033 2.848 8.279", "C 6.291 3.628 8.719", "C 6.290 3.632 10.359", "C 7.549 4.358 10.873", "C 7.548 4.354 12.355", "C 8.811 5.011 12.919", "C 8.753 5.799 15.142", "C 10.058 6.536 15.241", "O 3.140 1.782 16.480"]}}, "clean_slab_r2SCAN": {"slab_gap_eV": 0.34, "ionisation_energy_of_the_highest_filled_level_which_may_be_a_surface_state_eV": 4.94, "moment_muB_per_cell": 0.0, "largest_move_from_the_crystal's_sites_ang": 1.01, "gain_over_the_plane's_own_cell_by_reconstructing_J_per_m2": 2.14}, "rigid_opening_with_guests_r2SCAN": {"columns": ["opening_ang", "energy_J_per_m2", "traction_GPa", "gap_eV", "largest_moment_muB"], "rows": ["0 | 0.0 | -0.04 | 4.4 | –", "0.25 | 1.301 | 83.8 | 3.64 | –", "0.45 | 3.114 | 93.4 | 2.75 | –", "0.65 | 4.916 | 85.6 | 1.93 | –", "0.9 | 6.682 | 50.4 | 1.17 | 0.38", "1.4 | 7.963 | 11.8 | 0.66 | 0.59", "2.2 | 8.404 | 2.4 | 0.41 | 0.7", "apart | 8.524 | – | 0.57 | 0.74"]}, "rigid_opening_clean_r2SCAN": {"columns": ["opening_ang", "energy_J_per_m2", "traction_GPa", "gap_eV", "largest_moment_muB"], "rows": ["0 | 0.0 | -0.04 | 4.4 | –", "0.25 | 1.453 | 93.6 | 4.03 | –", "0.45 | 3.501 | 106.9 | 3.38 | –", "0.65 | 5.602 | 101.8 | 2.5 | –", "0.9 | 7.968 | 87.2 | 1.63 | –", "1.4 | 10.404 | 22.8 | 1.99 | 0.47", "2.2 | 11.224 | 4.16 | 1.82 | 0.53", "apart | 11.421 | – | 1.89 | 0.54"]}, "notes_on_the_results": {"doubts": ["From either of two starts, a single point for PBEsol's value kept under half the moments of the state that it repeats, so it may be another magnetic state's.", "The clean slab's relaxation reaches its held middle, whose bonds changed by up to 6.5% and whose forces reach 1.4 eV/Å. So a thicker slab may give a lower work."]}, "run_times": ["r²SCAN relaxation of the crystal, in VASP (2 atoms): 60 s on 16 vCPUs (AMD EPYC).", "a search of cuts and their faces on the learned potential PET-MAD (10 atoms): 128 s on 16 vCPUs (AMD EPYC).", "r²SCAN relaxation of a slab, in VASP, 2 runs (10 atoms): 119 to 146 s each on 16 vCPUs (AMD EPYC).", "r²SCAN relaxation of a slab, from a shake, in VASP (10 atoms): 486 s on 16 vCPUs (AMD EPYC).", "a search of faces in a wider cell on the learned potential PET-MAD (40 atoms): 531 s on 16 vCPUs (Intel Xeon).", "r²SCAN relaxation of a slab, in VASP, 8 runs (40 to 41 atoms): 164 to 4,753 s each on 32 vCPUs (AMD EPYC, Intel Xeon).", "r²SCAN relaxation of a slab, from a shake, in VASP, 2 runs (40 to 41 atoms): 2,460 to 2,531 s each on 32 vCPUs (AMD EPYC).", "a search of a guest's sites on the learned potential PET-MAD, 2 runs (40 atoms): 490 to 555 s each on 16 vCPUs (AMD EPYC).", "r²SCAN single point of the closed cell, in VASP, 5 runs (40 to 41 atoms): 41 to 364 s each on 32 vCPUs (AMD EPYC, Intel Xeon).", "r²SCAN single point of a slab, in VASP, 10 runs (40 to 41 atoms): 122 to 1,367 s each on 32 vCPUs (AMD EPYC, Intel Xeon).", "r²SCAN single point of a partly opened cut, in VASP, 12 runs (40 to 41 atoms): 62 to 1,776 s each on 32 vCPUs (AMD EPYC, Intel Xeon).", "PBEsol relaxation of the crystal, in VASP (2 atoms): 18 s on 16 vCPUs (AMD EPYC).", "PBEsol single point of the closed cell, in VASP, 2 runs (40 to 41 atoms): 32 to 66 s each on 32 vCPUs (AMD EPYC).", "PBEsol single point of a slab, in VASP, 7 runs (40 to 41 atoms): 164 to 3,987 s each on 32 vCPUs (AMD EPYC, Intel Xeon).", "PBEsol single point of a partly opened cut, in VASP, 2 runs (40 to 41 atoms): 48 to 232 s each on 32 vCPUs (AMD EPYC).", "r²SCAN+rVV10 single point of the closed cell, in VASP, 2 runs (40 to 41 atoms): 81 to 153 s each on 32 vCPUs (AMD EPYC).", "r²SCAN+rVV10 single point of a slab, in VASP, 6 runs (40 to 41 atoms): 359 to 1,236 s each on 32 vCPUs (AMD EPYC).", "r²SCAN+rVV10 single point of a partly opened cut, in VASP, 2 runs (40 to 41 atoms): 73 to 164 s each on 32 vCPUs (AMD EPYC).", "HSE06 single point of the closed cell, in VASP, 2 runs (40 to 41 atoms): 373 to 628 s each on 32 vCPUs (AMD EPYC, Intel Xeon).", "HSE06 single point of a slab, in VASP, 2 runs (40 to 41 atoms): 989 to 2,163 s each on 32 vCPUs (AMD EPYC).", "a search of a guest's sites under the faces on the learned potential PET-MAD, 2 runs (40 atoms): 90 to 93 s each on 16 vCPUs (AMD EPYC).", "r²SCAN trial of moments, in VASP, 2 runs (41 atoms): 440 to 2,225 s each on 32 vCPUs (AMD EPYC).", "a search of a guest's sites in the crystal on the learned potential PET-MAD (40 atoms): 114 s on 16 vCPUs (Intel Xeon).", "r²SCAN relaxation of the crystal with its guest, in VASP (41 atoms): 289 s on 32 vCPUs (AMD EPYC).", "r²SCAN relaxation of the crystal with its guest, from a shake, in VASP (41 atoms): 1,477 s on 32 vCPUs (Intel Xeon)."]}